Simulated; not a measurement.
{"series": "In clusters on a free monolayer of MoS₂, with one top S in 16 missing", "what_changes": "the number of atoms", "about": "These values are gathered from the members' own records, and the series may have further members that aren't given here. A pair of members is compared in the methods that have both. The methods disagree on it if two put it in opposite orders, each by more than any stated margin, and it's otherwise too close to tell if one is within that margin. Signs are counted likewise. A percentage is null where the mean size is within the margin. Agreement between methods doesn't show that they're right.", "quantities": [{"quantity": "binding of the last atom, against a lone adatom, in eV", "methods_and_checks": ["Slab DFT in our DFT code, on the lowest flat and heaped clusters that a search with learned potentials and DFT found. Each semilocal method relaxed those, and any hybrid's or VASP's values are single points. A positive binding is a gain. One that breaks or much stretches a bond of the slab counts as reacted, and is used only where no other was found, or where most clusters react. A cluster is heaped if an atom sits on top of others, or stands over 1.2 Å above one and clearly further from the slab, so an upright one counts. Any other is called flat, and can be tilted, puckered or even three-dimensional. Either may be a saddle. This method missed our own marks against measurements. In r²SCAN+rVV10, dimers' binding on metals had a median error of 47% (0.09 eV; always guessing the measured median gives 34%), too strong in 6 of 14, with the right sign in 10 of 11 changes over 0.1 eV. Lone atoms' binding, nearly all on metals, had a median error of 26% (0.53 eV; always guessing the measured median gives 15%), too strong in 21 of 26, with the right sign in 48 of 62 changes over 0.1 eV. Whether the flat cluster of six is the lower gave the observed wetting in 50 of 59 pairs, and wrongly said 'wets' in 9 and 'does not wet' in 0, while guessing that metals alone are wetted gets 50. No nitride, silica or passivated face was among these. The search can miss a form's lowest cluster, and the slab, its mesh or a sheet's cell can be too small. A search of twice the effort from another seed, on 25 random pairs whose surface mostly stays intact, ended over 0.1 eV lower for 8 of 129 structures and as much higher for 1 (by at most 1.2 eV, or 11% of that one's binding against free atoms). It found 6 forms that the first hadn't, and missed 3. With a denser mesh (and a metal one layer thicker) or a wider sheet, the binding per atom of 12 clusters of four against free atoms moved by at most 0.09 eV (2%). Heaped less flat moved by at most 0.11 eV (10% of its mean size), but for one case whose new search missed the lowest heap, by 2.0 eV."], "members": [{"member": "2 atoms", "note": "The lone adatom sits in the cell's one vacancy, so a binding against lone adatoms or smaller clusters sets one cluster on one vacancy against parts that each have their own. It's far weaker than the binding of an atom that arrives over the perfect sheet, and a negative value doesn't mean that the atoms repel. Its flat form's atoms differ in height by 1.6 Å, so that form isn't a level layer. Its own record lists doubts.", "r²SCAN+rVV10": -0.33, "PBEsol": -0.24, "rev-vdW-DF2": -0.41, "HSE06+D3(BJ)": -0.41}, {"member": "3 atoms", "note": "The lone adatom sits in the cell's one vacancy, so a binding against lone adatoms or smaller clusters sets one cluster on one vacancy against parts that each have their own. It's far weaker than the binding of an atom that arrives over the perfect sheet, and a negative value doesn't mean that the atoms repel. Its flat form's atoms differ in height by 1.7 Å, so that form isn't a level layer. Its own record lists doubts.", "r²SCAN+rVV10": -0.44, "PBEsol": -0.18, "rev-vdW-DF2": -0.32}, {"member": "4 atoms", "note": "The lone adatom sits in the cell's one vacancy, so a binding against lone adatoms or smaller clusters sets one cluster on one vacancy against parts that each have their own. It's far weaker than the binding of an atom that arrives over the perfect sheet, and a negative value doesn't mean that the atoms repel. Its flat form's atoms differ in height by 1.7 Å, so that form isn't a level layer. Its own record lists doubts.", "r²SCAN+rVV10": -0.34, "PBEsol": -0.14, "rev-vdW-DF2": -0.25}, {"member": "5 atoms", "note": "The lone adatom sits in the cell's one vacancy, so a binding against lone adatoms or smaller clusters sets one cluster on one vacancy against parts that each have their own. It's far weaker than the binding of an atom that arrives over the perfect sheet, and a negative value doesn't mean that the atoms repel. Its flat form's atoms differ in height by 2.0 Å, so that form isn't a level layer. Its own record lists doubts.", "r²SCAN+rVV10": -0.69, "PBEsol": -0.59, "rev-vdW-DF2": -0.7}, {"member": "6 atoms", "note": "The lone adatom sits in the cell's one vacancy, so a binding against lone adatoms or smaller clusters sets one cluster on one vacancy against parts that each have their own. It's far weaker than the binding of an atom that arrives over the perfect sheet, and a negative value doesn't mean that the atoms repel. Its flat form's atoms differ in height by 2.1 Å, so that form isn't a level layer. Its own record lists doubts.", "r²SCAN+rVV10": -0.55, "PBEsol": -0.37, "rev-vdW-DF2": -0.39}], "agreement": {"margin": 0.05, "all methods": {"on_each_member's_sign": {"agree": 5, "disagree": 0}, "on_each_pair's_order": {"agree": 6, "disagree": 1, "too_close_to_tell": 3}}, "PBEsol against r²SCAN+rVV10": {"on_each_member's_sign": {"agree": 5, "disagree": 0}, "on_each_pair's_order": {"agree": 7, "disagree": 1, "too_close_to_tell": 2}, "mean_difference": 0.166, "mean_absolute_difference_as_percent_of_the_mean_size": 35.3, "mean_absolute_difference_in_changes_between_members_as_percent_of_their_mean_size": 47.3}, "rev-vdW-DF2 against r²SCAN+rVV10": {"on_each_member's_sign": {"agree": 5, "disagree": 0}, "on_each_pair's_order": {"agree": 7, "disagree": 1, "too_close_to_tell": 2}, "mean_difference": 0.056, "mean_absolute_difference_as_percent_of_the_mean_size": 19.6, "mean_absolute_difference_in_changes_between_members_as_percent_of_their_mean_size": 65.6}}}, {"quantity": "heaped less flat, for the whole cluster (positive if flat is lower), in eV", "methods_and_checks": ["Slab DFT in our DFT code, on the lowest flat and heaped clusters that a search with learned potentials and DFT found. Each semilocal method relaxed those, and any hybrid's or VASP's values are single points. A positive binding is a gain. One that breaks or much stretches a bond of the slab counts as reacted, and is used only where no other was found, or where most clusters react. A cluster is heaped if an atom sits on top of others, or stands over 1.2 Å above one and clearly further from the slab, so an upright one counts. Any other is called flat, and can be tilted, puckered or even three-dimensional. Either may be a saddle. This method missed our own marks against measurements. In r²SCAN+rVV10, dimers' binding on metals had a median error of 47% (0.09 eV; always guessing the measured median gives 34%), too strong in 6 of 14, with the right sign in 10 of 11 changes over 0.1 eV. Lone atoms' binding, nearly all on metals, had a median error of 26% (0.53 eV; always guessing the measured median gives 15%), too strong in 21 of 26, with the right sign in 48 of 62 changes over 0.1 eV. Whether the flat cluster of six is the lower gave the observed wetting in 50 of 59 pairs, and wrongly said 'wets' in 9 and 'does not wet' in 0, while guessing that metals alone are wetted gets 50. No nitride, silica or passivated face was among these. The search can miss a form's lowest cluster, and the slab, its mesh or a sheet's cell can be too small. A search of twice the effort from another seed, on 25 random pairs whose surface mostly stays intact, ended over 0.1 eV lower for 8 of 129 structures and as much higher for 1 (by at most 1.2 eV, or 11% of that one's binding against free atoms). It found 6 forms that the first hadn't, and missed 3. With a denser mesh (and a metal one layer thicker) or a wider sheet, the binding per atom of 12 clusters of four against free atoms moved by at most 0.09 eV (2%). Heaped less flat moved by at most 0.11 eV (10% of its mean size), but for one case whose new search missed the lowest heap, by 2.0 eV."], "members": [{"member": "4 atoms", "note": "Its flat form's atoms differ in height by 1.7 Å, so that form isn't a level layer. Its own record lists doubts.", "r²SCAN+rVV10": 0.24, "PBEsol": 0.21, "rev-vdW-DF2": 0.26, "HSE06+D3(BJ)": 0.37}, {"member": "5 atoms", "note": "Its flat form's atoms differ in height by 2.0 Å, so that form isn't a level layer. Its own record lists doubts.", "r²SCAN+rVV10": 0.11, "PBEsol": -0.01, "rev-vdW-DF2": 0.04}, {"member": "6 atoms", "note": "Its flat form's atoms differ in height by 2.1 Å, so that form isn't a level layer. Its own record lists doubts.", "r²SCAN+rVV10": 0.05, "PBEsol": 0.03, "rev-vdW-DF2": 0.11, "HSE06+D3(BJ)": 0.25}], "agreement": {"margin": 0.05, "all methods": {"on_each_member's_sign": {"agree": 1, "disagree": 0, "too_close_to_tell": 2}, "on_each_pair's_order": {"agree": 2, "disagree": 1}}, "PBEsol against r²SCAN+rVV10": {"on_each_member's_sign": {"agree": 1, "disagree": 0, "too_close_to_tell": 2}, "on_each_pair's_order": {"agree": 2, "disagree": 0, "too_close_to_tell": 1}, "mean_difference": -0.0567, "mean_absolute_difference_as_percent_of_the_mean_size": 42.5, "mean_absolute_difference_in_changes_between_members_as_percent_of_their_mean_size": 52.6}, "rev-vdW-DF2 against r²SCAN+rVV10": {"on_each_member's_sign": {"agree": 1, "disagree": 0, "too_close_to_tell": 2}, "on_each_pair's_order": {"agree": 2, "disagree": 1}, "mean_difference": 0.00333, "mean_absolute_difference_as_percent_of_the_mean_size": 37.5, "mean_absolute_difference_in_changes_between_members_as_percent_of_their_mean_size": 68.4}, "HSE06+D3(BJ) against r²SCAN+rVV10": {"on_each_member's_sign": {"agree": 1, "disagree": 0, "too_close_to_tell": 1}, "on_each_pair's_order": {"agree": 1, "disagree": 0}, "mean_difference": 0.165, "mean_absolute_difference_as_percent_of_the_mean_size": 113.8, "mean_absolute_difference_in_changes_between_members_as_percent_of_their_mean_size": 36.8}}}]}